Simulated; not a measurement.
{"film": "amorphous In–Ga oxide (In:Ga = 3:1)", "defect": "a doubly ionised oxygen vacancy", "series": "Oxygen vacancies in whole cells of amorphous In–Ga–Zn oxides, from film to film", "method": "Plane-wave PAW DFT in our DFT code, at the one k-point (¼, ¼, ¼) and at the film's own fixed lattice. r²SCAN found the structures, with the middle of a smooth cutoff at 330 eV in the searches and then at 540 eV. HSE06, DD-PBE0 and HISS are single points at those structures, at 510 eV. DD-PBE0 has 1/ε∞ = 0.255 of exact exchange, by the film's calculated ε∞, and HISS is a double range-separated hybrid. An even number of electrons was relaxed without spin, and then tested for a lower magnetic state in r²SCAN, but not in the hybrids. \"HSE06, relaxed\" has each structure converged again in HSE06. The search alone was at the k-point (½, ½, ½). A site is named by the metals about its O in the perfect film. A vacancy's site is the O's place that is left over when all O are matched to those by the least movement. The vacancy was relaxed at every O, and again with each near O halfway into it. Further starts came from a learned potential, which relaxed nine hard shakes at every O, and annealed the 16 lowest sites for 16 ps at up to 900 K. The neutral vacancy was relaxed at every O and about the lowest ionised forms, with metals drawn together, but had no anneal of its own, which may raise the level. A neutral form counts only if it keeps its electrons, though one that gives them to the conduction band may lie lower. A minimum or a hop wasn't kept if its atoms that move over 0.5 Å (16 or more, for a neutral form) form a chain across the cell, and so join their own images. A glass can relax for good when it's disturbed. So at low or limiting minima the defect was undone and the film relaxed, and any gain of over 0.05 eV was added back there, and at each minimum that is nearer to that film than to the first. That test can miss a gain, so a low site may still owe some of its depth to one. It can also find a gain that a form hadn't taken, which puts that form too high. A vacancy's O was put back in its own place and in other holes, 24 of them for the lowest sites. Hops between those minima were then tried in rounds, the likeliest to carry the flow first, by nudged elastic bands, and each saddle was converged and relaxed down both sides. It gets the lesser of their gains, and lies no lower than either. A converged elastic band also joins its own ends, at its top, and a low one that failed to was run longer, with twice the images. A band can step over a narrow saddle or a gain, or pass through a minimum or a hop that spans the cell, and so may join its ends too low. A minimum's chain across the cell was counted from the first film. But once the search had ended, up to two refused minima of charge +2 were tested further, if they lay over 0.05 eV under the lowest and had no chain as counted from a film that had relaxed for good. Each was kept if it stayed that low after more tests for a gain, and also after allowing for its change against plain vacancies in a cell four times as large. A gain that those tests found was also added back at any kept minimum that is nearer to its film than to every earlier one. The long-range barrier is the top of the lowest way that was found from a site to its own periodic image, over the cell's lowest site, without the zero-point energy. The diffusivity D is that of one defect in equilibrium on the whole periodic network, as the mean of three axes. The search aims at the lowest way in any direction, so D is often that of one channel, which repeats from cell to cell. Rates are from harmonic transition-state theory with quantum modes and no thermal expansion, times Skodje and Truhlar's tunnelling factor for a parabolic barrier. A prefactor is one saddle's rate divided by exp(−barrier/kT), so it includes the zero-point energy, which the barrier leaves out. Every method's rate has r²SCAN's prefactor, in which any other mode within 15 cm⁻¹ of zero counts as 15. The modes are the whole cell's, at the search's settings. A site's share of the time includes its vibrations' free energy, and a rate from the lowest site counts only for that site's share. Only the sites and saddles that matter most were converged at 540 eV, and have their own hybrids and modes. The rest keep the search's energies, moved as those moved on average, though a hybrid can reorder them by a few tenths of an eV. A linear fit of ours, of the hybrids' energies to interatomic distances, then picked any further minima of charge +2 that a hybrid might put under the lowest, and up to three of those were converged too. One was passed over if it lay in another relaxed film, or if its own or a neighbour's undoing showed a gain in r²SCAN, or by that fit one of over half its depth in a hybrid. No value is the fit's. It also picked saddles to converge, where their assumed heights made a hybrid's way across seem too low or too high. A step's free energy is never taken as lower than that of either end. Where unconverged minima more than halved D in that way, the weightiest were converged too. A missed hop would make D too low, and a missed deeper site too high. A real film also has rarer and deeper sites than one cell, and other defects that trap, so fewer defects should move more slowly there. A formation energy has the Fermi level at the same method's conduction edge, with the atoms at rest, counts O from ½O₂ and H from ½H₂, and has Kumagai and Oba's correction for a charge's images, as the mean over the cell's converged structures at that charge. The level is the Fermi level at which the lowest forms that were found at the two charges tie, wherever they lie in the cell. It's counted from that edge, so one in the gap is negative. D is the vacancy's, as the net flow of O that it carries, and not a tracer's. D at the edge is for the Fermi level at the conduction edge, if the ionised vacancy freely becomes the cell's lowest neutral one, which is assumed not to move. That one's hops would raise it, and a lower neutral form would lower it. It leaves out the charge +1, and the change in vibrations between those two. In, Ga and Zn count as bonded to O within 2.65, 2.35 and 2.5 Å, and to H within 2.45, 2.2 and 2.25. A bond to O is broken or made if it passes that by 0.15 Å on both sides.", "film's_making": "The film is modelled by 8 cubic, periodic and stoichiometric cells of 180 atoms, with no surface and no hydrogen of their own. A learned potential cooled each from a melt, at 10 K/ps from 1,900 to 700 K, at no pressure. r²SCAN relaxed the cells to zero pressure, though a cube keeps a shear stress of about 1 GPa, and aged them: it put a vacancy (neutral, and +2) or a proton at each O, or a hydride beside each metal atom, relaxed, undid that and relaxed again, and kept any form that was over 0.04 eV lower with no O–O or metal–metal bond. A wider search can still find lower ones. A sputtered or ALD film isn't made so, and its structure may differ.", "known_errors": "An ionised vacancy's change fills much of so small a cell, so one cell's figures are rough. In six cells of different compositions, r²SCAN's search went on with more starts at every O, about 65% more hops and a longer anneal at 1,000 K. That found a lower way across in three, by 0.10 to 0.32 eV, and moved the barrier by 0.13 eV (root mean square; 9%) and D at 300 °C by 0.9 of a decade. In 12 cells the lowest site and the two weightiest saddles were converged again in a cell eight times as large, in r²SCAN at the lower cutoff and with no new search. The heights of 19 saddles moved by 0.27 eV (root mean square; 19% of the mean barrier), and by up to 0.8, while 5 didn't converge. None of those cells was of lowered density. A minimum that is nearer to several relaxed films than to the first takes the greatest of their gains, which may be too much. At the search's own sites every method takes r²SCAN's gain, which the lowest has in about a third of the cells. Some of a site's depth in a hybrid may be a gain of the film's that r²SCAN lacks. The remaining tests were of single hops in such films. At the full cutoff and with opposite finite differences, 12 hops' r²SCAN prefactors moved by 0.08 of a decade (root mean square; 20%), but the harmonic approximation itself wasn't tested. At the same structures, 31 r²SCAN barriers differed in VASP by 0.05 eV (root mean square; 6%). Against the RPA at the same structures, 36 barriers of defects with H were on average 12% lower in r²SCAN, and 7 to 8% in HSE06 and DD-PBE0, while HISS's scattered by 12%. For 24 of bare vacancies, the root mean square difference was 5% in HSE06 and DD-PBE0, 10% in r²SCAN and 14% in HISS.", "lab_check": "We found no measured barrier or rate that is known to be this defect's, so these values are unchecked. Models of films' anneals and transistors' drift that were built on like calculations have missed their tests against measurements.", "cell": {"name": "cell 8", "atoms": "In54 Ga18 O108", "side_Å": 13.25, "film's_density_g/cm³": 6.51, "defects_per_cm³": "4e+20"}, "search": "776 relaxations and 765 tried hops gave 541 minima and 379 saddles that were kept. Of those, 8 sites and 13 tops were converged at 540 eV and kept, which in r²SCAN at 300 °C have 95% of the defect's time and 50% of the resistance. The main ones are given.", "lowest_sites": [{"site": "O 110 (In3)", "film's_change": {"furthest_move": "O by 1.62 Å", "move_over_0.5_Å": "17 O, 6 In and 5 Ga", "bonds_broken": "14 In–O and 4 Ga–O", "bonds_made": "13 In–O and 4 Ga–O"}, "over_the_lowest_eV": {"r²SCAN": 0.0, "HSE06": 0.0, "DD-PBE0": 0.0, "HISS": 0.0, "HSE06, relaxed": 0.0}, "share_of_the_defect's_time_in_r²SCAN": {"100 °C": "74%", "400 °C": "40%"}, "notes": ["Here or in a minimum beside it the film itself has relaxed for good, for which 0.50 eV, from the search, was added to every method's energy."]}, {"site": "O 85 (In2Ga)", "film's_change": {"furthest_move": "Ga by 1.21 Å", "move_over_0.5_Å": "3 Ga, 10 O and 1 In", "bonds_broken": "8 In–O and 4 Ga–O", "bonds_made": "6 In–O and 4 Ga–O"}, "over_the_lowest_eV": {"r²SCAN": 0.08, "HSE06": 0.08, "DD-PBE0": 0.08, "HISS": 0.05, "HSE06, relaxed": 0.12}, "share_of_the_defect's_time_in_r²SCAN": {"100 °C": "5%", "400 °C": "9%"}, "notes": ["Here or in a minimum beside it the film itself has relaxed for good, for which 0.21 eV, from the search, was added to every method's energy."]}, {"site": "O 156 (In4)", "film's_change": {"furthest_move": "O by 1.44 Å", "move_over_0.5_Å": "6 O, 1 Ga and 1 In", "bonds_broken": "2 In–O and 3 Ga–O", "bonds_made": "4 In–O and 2 Ga–O"}, "over_the_lowest_eV": {"r²SCAN": 0.08, "HSE06": 0.23, "DD-PBE0": 0.22, "HISS": 0.27, "HSE06, relaxed": 0.26}, "share_of_the_defect's_time_in_r²SCAN": {"100 °C": "19%", "400 °C": "33%"}}], "lowest_way_across_in_r²SCAN": {"steps": 19, "sites": "O 164 (In4), O 146 (In3Ga), O 85 (In2Ga), O 110 (In3), O 164 (In4)"}, "limiting_steps": [{"step": "the film rearranges about the defect", "top": "a saddle", "sites": ["In2Ga"], "O_moves_Å": 0.63, "film's_change": {"furthest_move": "O by 1.33 Å", "move_over_0.5_Å": "3 O and 1 In", "bonds_broken": "3 In–O and 1 Ga–O", "bonds_made": "4 In–O and 1 Ga–O"}, "moving_O's_metals": "Ga at 1.89 Å (6 O), In at 2.02 Å (6 O), In at 2.13 Å (6 O)", "imaginary_wavenumber_cm⁻¹": 31, "over_the_lowest_site_eV": {"r²SCAN": 1.36, "HSE06": 1.7, "DD-PBE0": 1.7, "HISS": 2.04}, "prefactor_from_r²SCAN's_lowest_site_THz": {"100 °C": 1100.0, "200 °C": 800.0, "300 °C": 690.0, "400 °C": 630.0}, "share_of_the_network's_resistance_in_r²SCAN": {"100 °C": "59%", "400 °C": "30%"}, "notes": ["Here, a run in relaxed HSE06 failed.", "Here or in a minimum beside it the film itself has relaxed for good, for which 0.20 eV, from the search, was added to every method's energy."]}, {"step": "the film rearranges about the defect", "top": "a saddle", "sites": ["In2Ga", "In3Ga"], "O_moves_Å": 1.13, "film's_change": {"furthest_move": "O by 1.13 Å", "move_over_0.5_Å": "2 O", "bonds_broken": "1 Ga–O", "bonds_made": "2 Ga–O"}, "moving_O's_metals": "In at 2.09 Å (5 O), Ga at 2.16 Å (5 O), In at 2.16 Å (6 O)", "atoms_within_3.5_Å_of_the_moving_O_xyz": "O 0.00 0.00 0.00; In -0.22 2.03 -0.42; Ga 0.03 -1.38 1.66; In -1.87 -0.89 -0.63; Ga 1.97 -0.67 -1.32; O 1.89 -1.16 1.56; O -1.07 -2.46 0.54; O 0.76 -2.01 -1.71; O -2.13 1.24 -1.28; O -0.54 0.02 2.77; O 2.62 0.92 -0.53; Ga 2.57 0.57 1.29; Ga -1.89 1.06 2.20; O -1.74 2.48 0.98; O 0.67 2.30 -2.38; O -3.19 0.21 1.14", "imaginary_wavenumber_cm⁻¹": 94, "over_the_lowest_site_eV": {"r²SCAN": 1.3, "HSE06": 1.63, "DD-PBE0": 1.64, "HISS": 2.02}, "prefactor_from_r²SCAN's_lowest_site_THz": {"100 °C": 6100.0, "200 °C": 4500.0, "300 °C": 3800.0, "400 °C": 3400.0}, "share_of_the_network's_resistance_in_r²SCAN": {"100 °C": "3%", "400 °C": "6%"}, "notes": ["Here or in a minimum beside it the film itself has relaxed for good, for which 0.08 eV, from the search, was added to every method's energy."]}, {"step": "one O shifts, by under 1.5 Å", "top": "a saddle", "sites": ["In4"], "O_moves_Å": 0.96, "film's_change": {"furthest_move": "O by 0.96 Å", "move_over_0.5_Å": "1 O", "bonds_broken": "1 Ga–O", "bonds_made": "1 In–O"}, "moving_O's_metals": "Ga at 1.81 Å (4 O), In at 2.01 Å (5 O)", "imaginary_wavenumber_cm⁻¹": 100, "over_the_lowest_site_eV": {"r²SCAN": 1.38, "HSE06": 1.7, "DD-PBE0": 1.71, "HISS": 2.11, "HSE06, relaxed": 1.7}, "prefactor_from_r²SCAN's_lowest_site_THz": {"100 °C": 5400.0, "200 °C": 4300.0, "300 °C": 3800.0, "400 °C": 3500.0}, "share_of_the_network's_resistance_in_r²SCAN": {"100 °C": "3%", "400 °C": "0%"}, "notes": ["Here or in a minimum beside it the film itself has relaxed for good, for which 0.07 eV, from the search, was added to every method's energy."]}, {"step": "one O shifts, by under 1.5 Å", "top": "a saddle", "sites": ["In4"], "O_moves_Å": 1.02, "film's_change": {"furthest_move": "O by 1.02 Å", "move_over_0.5_Å": "1 O", "bonds_broken": "3 In–O", "bonds_made": "2 In–O and 1 Ga–O"}, "moving_O's_metals": "Ga at 1.80 Å (4 O), In at 2.01 Å (5 O)", "imaginary_wavenumber_cm⁻¹": 112, "over_the_lowest_site_eV": {"r²SCAN": 1.37, "HSE06": 1.7, "DD-PBE0": 1.71, "HISS": 2.14, "HSE06, relaxed": 1.71}, "prefactor_from_r²SCAN's_lowest_site_THz": {"100 °C": 61000.0, "200 °C": 46000.0, "300 °C": 39000.0, "400 °C": 36000.0}, "share_of_the_network's_resistance_in_r²SCAN": {"100 °C": "2%", "400 °C": "0%"}, "sets_the_barrier_in": ["r²SCAN"], "notes": ["Here or in a minimum beside it the film itself has relaxed for good, for which 0.07 eV, from the search, was added to every method's energy."]}, {"step": "the film rearranges about the defect", "top": "a saddle", "sites": ["In2Ga"], "O_moves_Å": 1.26, "film's_change": {"furthest_move": "O by 1.26 Å", "move_over_0.5_Å": "3 O and 2 In", "bonds_broken": "2 In–O and 1 Ga–O", "bonds_made": "4 In–O and 1 Ga–O"}, "moving_O's_metals": "Ga at 1.87 Å (4 O), Ga at 2.15 Å (5 O), In at 2.23 Å (6 O)", "atoms_within_3.5_Å_of_the_moving_O_xyz": "O 0.00 0.00 0.00; Ga -0.39 -0.54 1.75; Ga -1.08 -1.70 -0.76; In -0.35 2.03 -0.84; O 1.38 -1.08 2.07; In 2.66 0.33 0.59; O -2.64 -1.06 0.12; O 0.63 -2.74 -0.74; O -1.78 2.33 0.63; O -0.78 -1.28 -2.62; O 2.65 -0.95 -1.12; O -1.15 0.74 2.83; O -2.22 1.23 -1.89; O -1.05 -2.32 1.98; O 0.49 1.84 -2.71; In -3.20 0.98 0.02; In 1.39 -1.39 -2.75", "imaginary_wavenumber_cm⁻¹": 78, "over_the_lowest_site_eV": {"r²SCAN": 1.32}, "prefactor_from_r²SCAN's_lowest_site_THz": {"100 °C": 1800.0, "200 °C": 1400.0, "300 °C": 1300.0, "400 °C": 1200.0}, "share_of_the_network's_resistance_in_r²SCAN": {"100 °C": "0%", "400 °C": "1%"}, "sets_the_barrier_in": ["HSE06", "DD-PBE0", "HISS", "HSE06, relaxed"]}], "long-range_barrier_eV": {"r²SCAN": 1.37, "HSE06": 1.67, "DD-PBE0": 1.67, "HISS": 1.95, "HSE06, relaxed": 1.68}, "its_range_across_methods": {"eV": 0.58, "percent_of_their_mean": 35}, "that_barrier_plus_the_lowest_site's_formation_energy_eV": {"r²SCAN": 2.5, "HSE06": 2.74, "DD-PBE0": 3.4, "HISS": 3.94, "HSE06, relaxed": 2.8}, "plainly_relaxed_vacancies_over_the_lowest_site_in_r²SCAN_eV": {"least": 0.23, "median": 1.5}, "level_(+2/0)_between_the_lowest_forms,_from_the_conduction_edge_eV": {"r²SCAN": 0.67, "HSE06": 0.6, "DD-PBE0": 0.28, "HISS": 0.35, "HSE06, relaxed": 0.58}, "diffusivity": {"100 °C": {"log10_of_D_in_cm²/s": {"r²SCAN": -17.6, "HSE06": -21.4, "DD-PBE0": -21.4, "HISS": -25.2, "HSE06, relaxed": -21.6}, "range_in_decades": 7.6, "log10_of_D_at_the_edge": "the same"}, "200 °C": {"log10_of_D_in_cm²/s": {"r²SCAN": -14.0, "HSE06": -16.8, "DD-PBE0": -16.8, "HISS": -19.9, "HSE06, relaxed": -16.9}, "range_in_decades": 5.9, "log10_of_D_at_the_edge": "the same"}, "300 °C": {"log10_of_D_in_cm²/s": {"r²SCAN": -11.6, "HSE06": -13.8, "DD-PBE0": -13.8, "HISS": -16.4, "HSE06, relaxed": -13.8}, "range_in_decades": 4.7, "log10_of_D_at_the_edge": "the same"}, "400 °C": {"log10_of_D_in_cm²/s": {"r²SCAN": -10.0, "HSE06": -11.7, "DD-PBE0": -11.7, "HISS": -13.9, "HSE06, relaxed": -11.7}, "range_in_decades": 3.9, "log10_of_D_at_the_edge": "the same"}}, "Arrhenius_fit_of_D": {"activation_energy_eV": {"r²SCAN": 1.26, "HSE06": 1.62, "DD-PBE0": 1.62, "HISS": 1.88, "HSE06, relaxed": 1.65}, "log10_of_D0_in_cm²/s": {"r²SCAN": -0.5, "HSE06": 0.5, "DD-PBE0": 0.4, "HISS": 0.2, "HSE06, relaxed": 0.6}}, "notes": ["In the search, the defect was undone at 71 minima of charge +2, and gains of up to 0.50 eV were added back at 168 of all 541. Without that, r²SCAN's barrier in the search would be 1.81 eV and not 1.38.", "Of the minima that held D down, 3 were converged and kept.", "At 1 of the converged sites and tops the run in relaxed HSE06 failed or moved away, so the HSE06 single point stands in, plus the others' mean change on relaxing.", "At 1 of the sites and tops that matter the run at the full cutoff failed or moved away, so the search's energy stands in."], "run_times": ["rough r²SCAN relaxations of a search, in our DFT code, 236 runs (180 atoms): 58 to 1,693 s each on 4 vCPUs (AMD EPYC, Intel Xeon).", "rough r²SCAN searches for saddles, from guesses or nudged elastic bands, with their descents, in our DFT code, 635 runs (179 atoms): 91 to 5,637 s each on 4 vCPUs (AMD EPYC, Intel Xeon).", "r²SCAN relaxation and single point, in our DFT code, 8 runs (179 atoms): 167 to 882 s each on 8 vCPUs (AMD EPYC, Intel Xeon).", "single points in HSE06, DD-PBE0, HISS, with the search for lower states, in our DFT code, 21 runs (179 atoms): 41 to 62 s each on one H100.", "HSE06 relaxation and single point, in our DFT code, 8 runs (179 atoms): 24 to 34 s each on one H100.", "the whole cell's rough r²SCAN force constants, by finite differences, in our DFT code, 22 runs (179 atoms): 138 to 209 s each on one H100.", "r²SCAN saddle search and single point, in our DFT code, 13 runs (179 atoms): 214 to 918 s each on 8 vCPUs (AMD EPYC, Intel Xeon).", "HSE06 saddle search and single point, in our DFT code, 12 runs (179 atoms): 31 to 39 s each on one H100.", "the molecule O₂ in each method, in our DFT code (2 atoms): 43 s on one H200."]}